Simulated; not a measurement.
{"material": "Pm-3m VRh₃(100) on Pna2₁ MgGeN₂(010)", "family": "metals on semiconductors and insulators", "design": {"substrate": "MgGeN2", "film": "VRh3", "fit": 1}, "method": "One abrupt interface between two stoichiometric slabs in vacuum, at 0 K, with the film strained to the substrate. Indices are on the axes of each space group's standard setting. Each crystal was relaxed beforehand in r²SCAN+rVV10 in VASP. The learned potential PET-MAD ranked its faces and endings, and with D3 chose the arrangement, and but for magnetic metals and some other magnets set the film's thinning and inner displacements and each slab's far face, which DFT holds as they are. r²SCAN+rVV10 in our DFT code (PAW, 480 eV, dipole correction) relaxed up to 6 Å on each side of the interface, and the same atoms of each slab alone, for up to three pairs of endings. The values are those of the pair with the highest work of separation less the cost of its two cuts, which is the potential's less what the bare slabs gain in DFT. Band edges are those of the unstrained bulk crystals in HSE06, plus any spin–orbit shift from r²SCAN in VASP, lined up by the atoms' potentials in each slab's middle, and followed to the interface along any field there.", "check_against_measurements": {"summary": "The barriers were compared with published measurements on 249 pairs, whatever face was measured and with a pair's two barriers related by its measured gap, and were 0.45 eV off for electrons and 0.53 for holes (root mean square), with the largest misses on wide gaps. Their differences between two substrates under one metal beat predicting none, though for electrons only narrowly without the gaps of over 5 eV, but those between two metals on one substrate didn't: they were 0.44 eV off against 0.38, though 70% of those measured at 0.2 eV or more had the right sign. The works were compared with those of 62 pairs, mostly from liquid drops on ceramics or glass and then raised by 28% (the median by which the solid metals' calculated surface energies exceed their liquids' measured surface tensions), and were 0.76 J/m² too high on average, most of all on nitrides, SiC and diamond, and their differences were worse than predicting none (1.04 against 0.54 J/m²). The dipole is unchecked. Where two metals' barriers were calculated to differ by 0.65 eV or more, the measured difference was typically a third of that, so a ranking of metals is the calculation's, and may not hold in real contacts. The 25 electron barriers that were calculated at 0.6 eV or less, with 1.5 eV or more for holes, were 0.5 eV too low on average. About a fifth of the library was added after this comparison: most of its magnets, ordered alloys and semimetals, every crystal of over 24 atoms, and those with Pr, Nd or a noble gas. Eleven electron barriers with those metals, seven of them Cr's, were then 0.77 eV off, or 0.43 without Cr on BN, which was 2.2 eV too low. Three more were stopped unfinished.", "properties": {"electron barrier": {"bar": "missed, with an error in a change of substrate of 0.63 eV, against a bar of 0.40 and 1.31 for predicting no change", "least_change_taken_as_resolved": "0.65 eV"}, "hole barrier": {"bar": "missed, with an error in a change of substrate of 0.80 eV, against a bar of 0.40 and 1.71 for predicting no change", "least_change_taken_as_resolved": "0.8 eV"}}, "failed": {"a barrier's change between two metals on one substrate": "an error of 0.44 eV, against a bar of 0.40 and 0.38 for predicting no change", "work of separation": "an error in a change of 1.04 J/m², against a bar of 0.45 and 0.54 for predicting no change"}}, "known_limit": "Against measurements of liquid metals on crystals with a gap, this method's works of separation did worse than predicting no change. They are those of ideal, clean faces, and can be many times the measured ones, above all on diamond, SiC and nitrides.", "warnings": ["Nothing tests how far the two crystals would react in time, or whether this interface could be grown. Other faces, endings or oxygen contents can give very different values."], "substrate": {"formula": "MgGeN2", "space_group": "Pna2_1", "lattice_lengths_A": [5.491, 6.593, 5.162], "face": "(010)", "cells_in_the_ending": 1, "outer_planes_before_relaxing": "MgGeN₂, MgGeN₂ at 1.8 Å", "on_the_relaxed_bare_face": "each element's outermost atom lies at a depth of 0.0 Å for N, 0.2 Å for Mg and 0.4 Å for Ge", "hse06_gap_eV": 4.17, "r2scan_rvv10_gap_without_spin_orbit_coupling_eV": 3.33, "spin_orbit_coupling_included": true, "bare_ionisation_energy_eV": 6.53, "bare_electron_affinity_eV": 2.37}, "film": {"formula": "VRh3", "space_group": "Pm-3m", "lattice_lengths_A": [3.769, 3.769, 3.769], "face": "(100)", "cells_in_the_ending": 1, "outer_planes_before_relaxing": "VRh, Rh₂ at 1.9 Å", "on_the_relaxed_bare_face": "each element's outermost atom lies at a depth of 0.0 Å for Rh and 0.3 Å for V", "note": "The lattice lengths are the unstrained crystal's, and the bare levels the strained film's.", "bare_work_function_eV": 5.03}, "fit": "2 cells of VRh₃(100) on 1 of MgGeN₂(010), with [01-1] along [001], in 28.3 Å² and 80 atoms; the film is strained by +3.0% and −3.2% in the plane and +0.2% along its normal", "values": {"electron_barrier_eV": 1.42, "hole_barrier_eV": 2.74, "work_of_separation_J_per_m2": 3.61, "shortest_distance_across_A": 1.81, "interface_dipole_eV": 1.24}, "standard_errors": {"work_of_separation_J_per_m2": 0.05, "electron_barrier_eV": 0.03, "hole_barrier_eV": 0.03, "interface_dipole_eV": 0.05}, "definitions": {"electron_barrier_eV": "The substrate's conduction edge less the Fermi level.", "hole_barrier_eV": "The Fermi level less the substrate's valence edge.", "work_of_separation_J_per_m2": "The energy to part the interface into two relaxed slabs, with the film still strained.", "shortest_distance_across_A": "The shortest distance between an atom of the substrate and one of the film.", "interface_dipole_eV": "How far joining raises the film's levels against the substrate's, from where a common vacuum level puts them.", "standard_errors": "Rough allowances for tied endings, a field in a slab, charge in r²SCAN's bands or a semimetal's gap on the k-mesh. They aren't statistical, and leave out the method's own error."}, "search": ["the learned potential PET-MAD, with D3's dispersion, relaxed 32 placings of 4 pairs of endings, and has a work of separation of 3.79 J/m² for this one", "MgGeN₂ ends, before relaxing and in one cell of its face, in MgGeN₂, MgGeN₂ at 1.8 Å", "VRh₃ ends, before relaxing and in one cell of its face, in VRh, Rh₂ at 1.9 Å"], "other_endings": ["in the same DFT with MgGeN₂ ending in another arrangement of the same planes, which ranks 0.01 J/m² behind: electron barrier 1.35 eV, hole barrier 2.81 eV, dipole +1.34 eV and work of separation 3.70 J/m², with a bare ionisation energy of 6.50 eV for MgGeN₂ and V–N nearest across (its joined cell's furthest atom, of Rh, moved 0.46 Å)", "in the same DFT with VRh₃ ending in Rh₂, VRh at 1.9 Å, which ranks 1.08 J/m² behind: electron barrier 1.87 eV, hole barrier 2.30 eV, dipole +0.45 eV and work of separation 2.54 J/m², with a bare work function of 4.69 eV for VRh₃ and Rh–N nearest across (its joined cell's furthest atom, of Rh, moved 0.15 Å)", "another pair of endings ties with the first, in this ranking or in the potential's alone, so its values could have come first"], "bonding": "shortest distance across 1.81 Å (V–N, the film's atom first); contacts within 1.17 times their covalent radii and 0.7 Å of both atoms' shortest: V–N 7.1 per nm² at 1.81–1.99 Å, Rh–Ge 3.5 per nm² at 2.34 Å, Rh–Mg 3.5 per nm² at 2.49 Å", "structure": {"cell_A": [[5.162, 0.0, 0.0], [0.0, 5.491, 0.0], [0.0, 0.0, 48.0]], "symbols": "N Ge Mg N N Mg Ge N N Ge Mg N N Mg Ge N N Ge Mg N N Mg Ge N N Ge Mg N N Mg Ge N N Ge Mg N N Mg Ge N N Ge Mg N N Mg Ge N Rh Rh V Rh Rh Rh V Rh Rh Rh V Rh Rh Rh V Rh Rh Rh V Rh Rh Rh V Rh Rh Rh V Rh Rh Rh V Rh", "substrate_atoms": 48, "positions_from_the_learned_potential_A": [[3.08, 2.25, 7.28], [2.46, 0.68, 7.72], [5.08, 2.25, 7.44], [0.71, 0.36, 7.56], [3.29, 5.14, 8.96], [2.57, 3.25, 9.01], [5.14, 5.09, 9.07], [0.48, 3.3, 9.18], [0.49, 0.56, 10.59], [5.11, 2.35, 10.7], [2.59, 0.47, 10.76], [3.26, 2.43, 10.82], [0.68, 3.08, 12.24], [5.16, 5.02, 12.35], [2.54, 3.15, 12.36], [3.07, 4.94, 12.48], [3.07, 2.2, 13.89], [2.54, 0.4, 14.0], [5.16, 2.28, 14.02], [0.68, 0.33, 14.12], [3.26, 5.16, 15.54], [2.58, 3.21, 15.64], [5.12, 5.09, 15.66], [0.49, 3.3, 15.78], [0.49, 0.55, 17.18], [5.12, 2.34, 17.3], [2.58, 0.47, 17.32], [3.26, 2.42, 17.42], [0.68, 3.08, 18.84], [5.16, 5.02, 18.94], [2.54, 3.15, 18.96], [3.07, 4.94, 19.07], [3.07, 2.2, 20.48], [2.54, 0.4, 20.59], [5.16, 2.28, 20.61], [0.69, 0.33, 20.72], [3.27, 5.16, 22.13], [2.58, 3.21, 22.22], [5.11, 5.08, 22.24], [0.48, 3.3, 22.4], [0.49, 0.56, 23.75], [5.11, 2.33, 23.89], [2.57, 0.47, 23.89], [3.26, 2.4, 23.99], [0.69, 3.06, 25.44], [0.02, 5.06, 25.46], [2.62, 3.07, 25.59], [3.05, 4.93, 25.6], [1.81, 1.28, 40.72], [4.39, 1.28, 40.72], [0.52, 2.66, 39.03], [0.51, 5.4, 38.94], [1.8, 1.28, 37.05], [4.38, 1.28, 37.06], [0.51, 2.66, 35.21], [0.51, 5.4, 35.21], [1.8, 1.28, 33.32], [4.39, 1.28, 33.32], [0.52, 2.69, 31.45], [0.54, 5.24, 31.42], [1.82, 1.29, 29.77], [4.39, 1.3, 29.85], [0.48, 2.69, 27.37], [0.45, 0.3, 27.81], [4.39, 4.03, 40.72], [1.81, 4.03, 40.72], [3.1, 5.41, 39.03], [3.09, 2.65, 38.94], [4.38, 4.03, 37.05], [1.8, 4.03, 37.06], [3.1, 5.4, 35.21], [3.1, 2.66, 35.21], [4.39, 4.03, 33.32], [1.8, 4.03, 33.32], [3.1, 5.37, 31.45], [3.07, 2.81, 31.44], [4.36, 4.03, 29.42], [1.78, 3.98, 29.28], [3.0, 5.32, 27.38], [3.21, 2.21, 27.7]], "relaxed_positions_A": [[3.08, 2.25, 7.28], [2.46, 0.68, 7.72], [5.08, 2.25, 7.44], [0.71, 0.36, 7.56], [3.29, 5.14, 8.96], [2.57, 3.25, 9.01], [5.14, 5.09, 9.07], [0.48, 3.3, 9.18], [0.49, 0.56, 10.59], [5.11, 2.35, 10.7], [2.59, 0.47, 10.76], [3.26, 2.43, 10.82], [0.68, 3.08, 12.24], [5.16, 5.02, 12.35], [2.54, 3.15, 12.36], [3.07, 4.94, 12.48], [3.07, 2.2, 13.89], [2.54, 0.4, 14.0], [5.16, 2.28, 14.02], [0.68, 0.33, 14.12], [3.26, 5.16, 15.54], [2.58, 3.21, 15.64], [5.12, 5.09, 15.66], [0.49, 3.3, 15.78], [0.49, 0.55, 17.18], [5.12, 2.34, 17.3], [2.58, 0.47, 17.32], [3.26, 2.42, 17.42], [0.68, 3.08, 18.84], [5.16, 5.02, 18.94], [2.54, 3.15, 18.96], [3.07, 4.94, 19.07], [3.07, 2.2, 20.48], [2.54, 0.4, 20.59], [5.16, 2.28, 20.61], [0.68, 0.33, 20.71], [3.26, 5.16, 22.12], [2.58, 3.22, 22.24], [5.12, 5.08, 22.25], [0.49, 3.29, 22.4], [0.5, 0.55, 23.75], [5.11, 2.32, 23.91], [2.57, 0.47, 23.91], [3.26, 2.4, 23.99], [0.7, 3.05, 25.46], [0.03, 5.05, 25.48], [2.62, 3.07, 25.6], [3.04, 4.93, 25.62], [1.83, 1.28, 40.73], [4.41, 1.28, 40.73], [0.54, 2.66, 39.04], [0.54, 5.4, 38.95], [1.82, 1.28, 37.07], [4.4, 1.28, 37.07], [0.54, 2.66, 35.23], [0.54, 5.4, 35.23], [1.83, 1.28, 33.34], [4.41, 1.28, 33.34], [0.53, 2.72, 31.43], [0.56, 5.28, 31.44], [1.84, 1.28, 29.74], [4.41, 1.3, 29.85], [0.53, 2.61, 27.4], [0.43, 0.2, 27.86], [4.41, 4.03, 40.73], [1.83, 4.03, 40.73], [3.12, 5.4, 39.04], [3.12, 2.65, 38.95], [4.41, 4.03, 37.07], [1.82, 4.03, 37.07], [3.12, 5.4, 35.23], [3.12, 2.66, 35.23], [4.41, 4.03, 33.34], [1.83, 4.03, 33.34], [3.12, 5.37, 31.45], [3.08, 2.79, 31.44], [4.39, 4.0, 29.46], [1.82, 3.96, 29.28], [2.95, 5.4, 27.37], [3.27, 2.22, 27.68]], "largest_force_eV_per_A": 0.057}, "run_times": ["structure search with the learned potential PET-MAD and D3 (80 atoms): 193 s on 16 vCPUs (AMD EPYC).", "r²SCAN+rVV10 potentials and edges of a bulk crystal in our DFT code (16 atoms): 9 s on 16 vCPUs (AMD EPYC).", "HSE06 band edges of a bulk crystal in our DFT code (16 atoms): 14 s on 16 vCPUs (AMD EPYC).", "r²SCAN+rVV10 relaxation of a slab in our DFT code, 7 runs (32 to 80 atoms): 55 to 279 s each on 16 vCPUs (AMD EPYC, Intel Xeon).", "r²SCAN+rVV10 single point of a slab in our DFT code, 7 runs (32 to 80 atoms): 23 to 166 s each on 16 vCPUs (AMD EPYC, Intel Xeon)."]}